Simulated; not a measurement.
{"series": "Core-level shifts of the host's atoms around an interstitial guest next to a vacancy of N in β-Si₃N₄", "what_changes": "the guest and the charge, and with them at times the shape or the kind of site", "about": "These values are gathered from the members' own records, and the series may have further members that aren't given here. A pair of members is compared in the methods that have both. The methods disagree on it if two put it in opposite orders, each by more than any stated margin, and it's otherwise too close to tell if one is within that margin. Signs are counted likewise. A percentage is null where the mean size is within the margin. Agreement between methods doesn't show that they're right.", "quantities": [{"quantity": "the Si 2p shift of the defect's own Si, or else of the one whose bonds it changes most, or if our count of bonds finds none, of the one within 5.5 Å that has the largest initial-state shift, against its own site in the perfect crystal (or, if it's on none, the mean of the sites), in eV", "methods_and_checks": ["Each is a ΔSCF shift in VASP, with a whole core hole, on r²SCAN's structure in a cell of 168 sites, and is positive for a higher binding energy. A small v is a vacancy. This method missed its lab check: r²SCAN's shifts of hosts' atoms were a mean 56% off those measured for the same bonds at surfaces, at interfaces and in films, mostly too large at charged defects and too small at neutral ones, and its shifts of guests were 89% off. That of Si–H in silicon had the wrong sign, and no metal's line was checked. In our tests on a few gas molecules, the frozen core of this PAW file for Si made Si 2p shifts about 10% larger than all-electron ΔSCF's in PySCF with bonds to F or Cl, and about 20% with bonds to O."], "members": [{"member": "v_N–H_i(+2)", "note": "The Si is on or near a site of its own, 2.4 Å from the nearest part of the defect, and has 3 N at 1.66 Å. The empty site of N is of kind 2 of 2, which has 3 Si at 1.73 Å in the perfect crystal.", "r²SCAN": 1.72, "HSE06": 1.87, "PBEsol": 1.66}, {"member": "v_N–H_i(-2)", "note": "The Si is on or near a site of its own, 1.1 Å from the nearest part of the defect, and has 1 H at 1.54 Å, 3 N at 1.95 to 2.08 Å and 2 Si at 2.41 Å. The empty site of N is of kind 1 of 2, which has 3 Si at 1.73 to 1.74 Å in the perfect crystal.", "r²SCAN": -2.6, "HSE06": -2.51, "PBEsol": -2.45}], "agreement": {"margin": 0.1, "all methods": {"on_each_member's_sign": {"agree": 2, "disagree": 0}, "on_each_pair's_order": {"agree": 1, "disagree": 0}}, "HSE06 against r²SCAN": {"on_each_member's_sign": {"agree": 2, "disagree": 0}, "on_each_pair's_order": {"agree": 1, "disagree": 0}, "mean_difference": 0.12, "mean_absolute_difference_as_percent_of_the_mean_size": 5.6, "mean_absolute_difference_in_changes_between_members_as_percent_of_their_mean_size": 1.4}, "PBEsol against r²SCAN": {"on_each_member's_sign": {"agree": 2, "disagree": 0}, "on_each_pair's_order": {"agree": 1, "disagree": 0}, "mean_difference": 0.045, "mean_absolute_difference_as_percent_of_the_mean_size": 4.9, "mean_absolute_difference_in_changes_between_members_as_percent_of_their_mean_size": 4.9}}}, {"quantity": "the N 1s shift of any N that is bonded to H, or else of the defect's own N, or else of the one whose bonds it changes most, or if our count of bonds finds none, of the one within 5.5 Å that has the largest initial-state shift, against its own site in the perfect crystal (or, if it's on none, the mean of the sites), in eV", "methods_and_checks": ["Each is a ΔSCF shift in VASP, with a whole core hole, on r²SCAN's structure in a cell of 168 sites, and is positive for a higher binding energy. A small v is a vacancy. This method missed its lab check: r²SCAN's shifts of hosts' atoms were a mean 56% off those measured for the same bonds at surfaces, at interfaces and in films, mostly too large at charged defects and too small at neutral ones, and its shifts of guests were 89% off. That of Si–H in silicon had the wrong sign, and no metal's line was checked."], "members": [{"member": "v_N–H_i(+2)", "note": "The N is on or near a site of its own, 2.8 Å from the nearest part of the defect, and has 3 Si at 1.66 to 1.77 Å. It was chosen for its initial-state shift. The empty site of N is of kind 2 of 2, which has 3 Si at 1.73 Å in the perfect crystal.", "r²SCAN": 1.72, "HSE06": 1.75, "PBEsol": 1.65}, {"member": "v_N–H_i(-2)", "note": "The N is on or near a site of its own, 2.5 Å from the nearest part of the defect, and has 3 Si at 1.69 to 1.95 Å. It was chosen for its initial-state shift. The empty site of N is of kind 1 of 2, which has 3 Si at 1.73 to 1.74 Å in the perfect crystal.", "r²SCAN": -2.11, "HSE06": -2.12, "PBEsol": -2.01}], "agreement": {"margin": 0.1, "all methods": {"on_each_member's_sign": {"agree": 2, "disagree": 0}, "on_each_pair's_order": {"agree": 1, "disagree": 0}}, "HSE06 against r²SCAN": {"on_each_member's_sign": {"agree": 2, "disagree": 0}, "on_each_pair's_order": {"agree": 1, "disagree": 0}, "mean_difference": 0.01, "mean_absolute_difference_as_percent_of_the_mean_size": 1.0, "mean_absolute_difference_in_changes_between_members_as_percent_of_their_mean_size": 1.0}, "PBEsol against r²SCAN": {"on_each_member's_sign": {"agree": 2, "disagree": 0}, "on_each_pair's_order": {"agree": 1, "disagree": 0}, "mean_difference": 0.015, "mean_absolute_difference_as_percent_of_the_mean_size": 4.4, "mean_absolute_difference_in_changes_between_members_as_percent_of_their_mean_size": 4.4}}}]}